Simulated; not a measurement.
{"formula": "Mg2Ru7O18", "space_group": "P-1", "property": "Bader charges", "method": {"name": "r²SCAN, with Bader's analysis of the density", "program": "our DFT code", "known_error": "In our tests on over 100 crystals, our DFT code's and VASP's mean charges of an element differed by 0.01 e in the median, and by about 0.3 e at most, in perchlorates, where our DFT code's match a calculation with all the electrons."}, "notes": ["Sites are numbered by element in the order of the structure's list, and are given only where an element's atoms differ by 0.05 e or more.", "A Bader charge is not an oxidation state: in a salt it's usually smaller, and in an alloy it also counts how the atoms share the space.", "Our own script averages the atoms' charges, and gives any maximum of the density on a bond between two like atoms of a non-metal or metalloid to those atoms.", "Electrons between the atoms, as in an electride, count as an atom's unless the density has a maximum there.", "The remaining notes are on the crystal's structure and ground state.", "Without a U, r²SCAN can turn an insulating oxide or halide with moments into a metal.", "r²SCAN can give a metal moments that are too large, or that the real one lacks, and can choose the wrong order."], "caution": "The crystal's structure or ground state is in some doubt; see the notes after the results.", "values": {"mean_charges_e": {"Mg": 1.78, "Ru": 2.0, "O": -0.98}, "charges_of_unlike_sites_e": {"Ru1": 1.94, "Ru2": 1.94, "Ru3": 2.07, "Ru4": 2.04, "O1": -0.92, "O2": -0.95, "O3": -0.8, "O4": -1.02, "O5": -0.96, "O6": -1.11, "O7": -0.93, "O8": -0.85, "O9": -1.25}, "mean_basin_volumes_Å3": {"Mg": 6.2, "Ru": 10.3, "O": 12.5}}, "structure": {"cell": {"a": 6.594, "b": 6.993, "c": 7.544, "alpha": 91.48, "beta": 97.14, "gamma": 115.72}, "sites": [["Mg", "2i", 0.417, 0.6754, 0.0201], ["Ru", "1a", 0, 0, 0], ["Ru", "2i", 0.1661, 0.3768, 0.6945], ["Ru", "2i", 0.2213, 0.8842, 0.6939], ["Ru", "2i", 0.3775, 0.2847, 0.3806], ["O", "2i", 0.0606, 0.2624, 0.9077], ["O", "2i", 0.0777, 0.1356, 0.2473], ["O", "2i", 0.0955, 0.748, 0.4637], ["O", "2i", 0.1578, 0.6252, 0.8094], ["O", "2i", 0.2682, 0.1624, 0.598], ["O", "2i", 0.3079, 0.0387, 0.932], ["O", "2i", 0.3218, 0.5174, 0.4852], ["O", "2i", 0.484, 0.0876, 0.3187], ["O", "2i", 0.4998, 0.4733, 0.1784]], "relaxed_in": "r²SCAN", "starting_structure": "a guess, made by putting other elements into another crystal's structure, and relaxing or resizing it with learned potentials"}, "ground_state": {"method": "r²SCAN", "program": "our DFT code", "energy_above_hull_meV_per_atom": 122, "magnetic_order": "antiferromagnetic"}, "notes_on_the_results": {"notes": ["The remaining notes are on the crystal's structure and ground state.", "The ground state leaves out spin–orbit coupling, which is strong on Ru, and can change or remove the moments, and with them the order and any gap."]}, "run_times": {"this_property": ["Our DFT code, r²SCAN single point with Bader charges (54 atoms, 192 k-points, spin-polarised): 17 min on 16 vCPUs (AMD EPYC)."]}}